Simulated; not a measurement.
{"reaction": "Mo(CH2CHCH2)Cp(CO)2 + TiCl4 → MoCpCl(CO)2 + Ti(CH2CHCH2)Cl3", "what": "Exchange of ligands in the gas: CH2CHCH2 on Mo changes places with Cl on the Ti of TiCl4.", "abbreviations": {"Cp": "cyclopentadienyl, C5H5", "CH2CHCH2": "allyl"}, "about": "One reaction of two uncharged molecules in the gas. The first is a precursor for atomic layer or chemical vapour deposition, a fragment of one or the product of its earlier exchanges, and the other a co-reactant, etchant, by-product or radical that it may meet. Such reactions run where doses overlap, and are only analogues of those on a surface. The reaction was listed by rule, so the same pair may react faster in another way, and its molecules may never have been made. Each is taken as a monomer, though some, such as BH3 and many of Al's, dimerise. Formulas show which atoms are joined, and no multiple bonds.", "method": {"program": "PySCF 2.15.1, in Gaussian basis sets with density fitting. Elements beyond Kr have scalar-relativistic core potentials, and lighter ones no relativity.", "search": "The learned potential OrbMol-v2 searched each molecule's shapes, conformers and spins. It sought the path from random guesses with the bonds half made, and by drawing the free molecules together, and followed each saddle down on both sides. Isomers of one complex are taken to interconvert freely.", "structures": "The lowest few forms of each molecule and the lowest path's saddles were relaxed in ωB97X-D3(BJ), in def2-TZVP with def2-SVP on C and H. So were that path's intermediates, and the reactants' complex and the deepest one where the potential binds them by over 34 kJ/mol, in one whole spin. That functional also gave the harmonic vibrations (by finite differences), the dipoles, the Mayer bond orders and the Hirshfeld charges, whose free atoms are spherical, spin-restricted Hartree–Fock ones.", "energies": "Single points on those structures in def2-TZVPD, with no counterpoise correction. ωB97M-V is the main method, and each molecule has the spin that is lowest in it. Open shells are unrestricted, and so is a singlet saddle, pair's complex or molecule with a partly filled d shell, where ωB97X-D3(BJ) finds that lower. Those states were tested for stability only in that functional, from which the others start. The d⁰ molecules of Cr, Ru and Os were tested too, unless a doubt says otherwise, but are taken as open shells only where all four functionals prefer that by 8 kJ/mol or more, since exact exchange favours it. Other singlet molecules are restricted and untested. r²SCAN has no exact exchange, and usually puts barriers too low. Spin–orbit coupling is left out, but for the levels of free O, OH and halogen atoms, which are from separate first-order PBE0 runs in our DFT code.", "thermal_terms": "Ideal gases at 1 bar, of rigid rotors with unscaled harmonic vibrations, each in one conformer. The entropy of modes under about 100 cm⁻¹ is damped by Grimme's formula. All the methods share these terms.", "rates": "Transition-state theory from the free reactants over each saddle, with Eckart's tunnelling. That is in series with their meeting, as hard spheres 5 Å across, and with the products' parting, by detailed balance with such a meeting (or for a single product, with its falling apart at kT/h). They're forward rates, in the limit of high pressure, with any complex in a steady state. An error of 10 kJ/mol changes one eightfold at 300 °C. The shared entropies' error can be tenfold too, and isn't in the spread."}, "known_errors": ["Against measurements on small molecules, ωB97M-V missed three of our five marks. Its reaction enthalpies are off by 7 kJ/mol on average (8%) in 27 cases with no transition metal, which passed, and by 20 (24%) in 14 with one, which missed. Its 16 rates of abstraction are off threefold on average, which passed. Its 12 other rates are off twentyfold, and their changes between like cases by 106%, which missed. The worst are its only two of transition metals: Ti(NMe2)4 with NH3 is ten million times too slow, for no known reason, and Fe(CO)4 with H2, which changes spin, 20,000 times too fast. Its 20 activation energies are off by 7 kJ/mol (42%), which missed. In that order CCSD(T), which lacks that Ti case, is off by 6%, 16%, elevenfold, eightfold and 21%. Four more cases have no calculated rate. Nearly all the rates are of silanes and germanes, and none is of Mo, W, Ru, Rh or Ir, nor of an exchange between centres, a silylation, an addition to an oxo or a transfer of O.", "In 47 random cases with a rate, most of them small, a separate search from other random starts gave one over ten times higher in 1 (2%), by 300,000 times, and over ten times lower in 2.", "DFT refines only the potential's lowest saddle for a stage, unless that fails. "], "molecules": {"Mo(CH2CHCH2)Cp(CO)2": {"spin": "singlet", "reacting_bonds": ["Mo–C 2.20 Å, order 0.59; summed over that group's 3 donor atoms, 1.98"], "charges_e": ["Mo +0.38"], "dipole_D": 3.95, "symmetry_number": 1}, "TiCl4": {"spin": "singlet", "reacting_bonds": ["Ti–Cl 2.16 Å, order 1.20"], "dipole_D": 0.0, "symmetry_number": 12}, "MoCpCl(CO)2": {"spin": "singlet", "other_spins_over_it_kJ_mol": {"triplet": {"ωB97M-V": 5.5, "PW6B95-D3(BJ)": 12.5, "PBE0-D3(BJ)": 7.4, "r²SCAN-D4": 6.7}}, "reacting_bonds": ["Mo–Cl 2.31 Å, order 0.99"], "charges_e": ["Mo +0.41"], "dipole_D": 5.04, "symmetry_number": 1}, "Ti(CH2CHCH2)Cl3": {"spin": "singlet", "reacting_bonds": ["Ti–C 2.15 Å, order 0.83; summed over that group's 3 donor atoms, 1.73"], "dipole_D": 4.35, "symmetry_number": 1}}, "reaction_enthalpy_at_298_K_kJ_mol": {"ωB97M-V": 134.5, "PW6B95-D3(BJ)": 141.8, "PBE0-D3(BJ)": 149.1, "r²SCAN-D4": 149.6, "range": "15.1 kJ/mol, 11% of their mean size", "signs": "agree"}, "of_which_zero_point_kJ_mol": -6.4, "reaction_entropy_at_298_K_J_mol_K": 48.2, "ωB97M-V_reaction_free_energy_at_1_bar_kJ_mol": {"100 °C": 117.0, "200 °C": 112.8, "300 °C": 108.6, "400 °C": 104.4}, "paths": [{"whole_spin": "singlet", "tries": 160, "path": "The lowest found. A lower one may exist.", "stages": [{"imaginary_mode_cm-1": "161i", "enthalpy_over_the_free_reactants_at_298_K_kJ_mol": {"ωB97M-V": 124.5, "PW6B95-D3(BJ)": 113.8, "PBE0-D3(BJ)": 127.3, "r²SCAN-D4": 131.8, "range": "18.0 kJ/mol, 14% of their mean size", "signs": "agree"}, "of_which_zero_point_kJ_mol": 1.4, "entropy_at_298_K_J_mol_K": -189.1, "parting": ["Mo–C 2.38 Å, order 0.51; summed over that group's 3 donor atoms, 1.13", "Ti–Cl 2.35 Å, order 0.76"], "forming": ["Mo–Cl 2.83 Å, order 0.37", "Ti–C 2.21 Å, order 0.82; summed over that group's 3 donor atoms, 0.85"], "charge_on_the_first_reactants_atoms_e": 0.38, "structure_Å": "Mo 0.00 0.00 0.00; C -1.26 2.08 0.36; H -1.88 2.31 -0.50; H -1.79 1.94 1.31; C 0.09 2.36 0.34; H 0.63 2.45 1.29; C 0.81 2.60 -0.90; H 1.53 3.43 -0.77; H 0.14 2.80 -1.74; C -0.30 -0.48 2.34; H -0.46 0.28 3.10; C 0.93 -1.09 2.02; H 1.89 -0.85 2.47; C 0.73 -2.00 0.94; H 1.49 -2.62 0.48; C -0.67 -2.03 0.66; H -1.17 -2.69 -0.05; C -1.31 -1.06 1.50; H -2.38 -0.86 1.55; C -1.60 0.06 -1.09; O -2.57 0.01 -1.71; C 0.45 -0.76 -1.79; O 0.50 -1.33 -2.78; Ti 2.60 1.57 -1.68; Cl 4.18 3.06 -1.56; Cl 2.64 0.85 0.56; Cl 3.54 -0.38 -2.21; Cl 1.71 1.91 -3.69"}, {"saddle_between": "an intermediate with both the old and the new bonds and the products' complex, by descents in DFT", "imaginary_mode_cm-1": "79i", "enthalpy_over_the_free_reactants_at_298_K_kJ_mol": {"ωB97M-V": 130.8, "PW6B95-D3(BJ)": 136.4, "PBE0-D3(BJ)": 150.9, "r²SCAN-D4": 159.3, "range": "28.5 kJ/mol, 20% of their mean size", "signs": "agree"}, "of_which_zero_point_kJ_mol": -3.2, "entropy_at_298_K_J_mol_K": -165.5, "parting": ["Mo–C 3.43 Å, order 0.07; summed over that group's 3 donor atoms, 0.11", "Ti–Cl 2.59 Å, order 0.46"], "forming": ["Mo–Cl 2.45 Å, order 0.64", "Ti–C 2.07 Å, order 1.05; summed over that group's 3 donor atoms, 1.17"], "other_bonds_between_the_two": ["Mo–Cl 3.38 Å, order 0.12"], "charge_on_the_first_reactants_atoms_e": 0.32, "structure_Å": "Mo 0.00 0.00 0.00; C -1.90 2.62 1.13; H -1.04 3.30 1.15; H -1.96 1.83 1.88; C -2.91 2.79 0.26; H -2.85 3.61 -0.47; C -4.09 1.90 0.15; H -5.03 2.44 -0.02; H -4.18 1.19 0.98; C 1.68 0.68 1.42; H 2.33 1.53 1.22; C 1.89 -0.66 0.99; H 2.73 -1.04 0.41; C 0.80 -1.45 1.50; H 0.67 -2.52 1.37; C -0.02 -0.59 2.31; H -0.93 -0.89 2.82; C 0.53 0.71 2.27; H 0.13 1.59 2.77; C 1.08 0.97 -1.38; O 1.74 1.47 -2.17; C 0.17 -1.31 -1.43; O 0.33 -2.13 -2.22; Ti -3.70 0.84 -1.59; Cl -4.84 2.30 -2.81; Cl -5.03 -0.89 -1.82; Cl -2.35 -0.70 -0.02; Cl -1.74 1.26 -2.61"}], "lowest_complexes_found": [{"what": "the products' complex", "enthalpy_over_the_free_reactants_at_298_K_kJ_mol": {"ωB97M-V": 22.9, "PW6B95-D3(BJ)": 27.1, "PBE0-D3(BJ)": 43.3, "r²SCAN-D4": 58.0, "range": "35.1 kJ/mol, 93% of their mean size", "signs": "agree"}, "entropy_at_298_K_J_mol_K": -165.5, "parting": ["Mo–C 4.63 Å, order 0.00", "Ti–Cl 2.46 Å, order 0.60"], "forming": ["Mo–Cl 2.53 Å, order 0.51", "Ti–C 2.09 Å, order 0.98; summed over that group's 3 donor atoms, 1.69"], "other_bonds_between_the_two": ["Mo–Cl 2.53 Å, order 0.53"], "charge_on_the_first_reactants_atoms_e": 0.31}, {"what": "an intermediate with both the old and the new bonds", "enthalpy_over_the_free_reactants_at_298_K_kJ_mol": {"ωB97M-V": 62.5, "PW6B95-D3(BJ)": 50.8, "PBE0-D3(BJ)": 70.6, "r²SCAN-D4": 84.4, "range": "33.6 kJ/mol, 50% of their mean size", "signs": "agree"}, "entropy_at_298_K_J_mol_K": -178.6, "parting": ["Mo–C 2.38 Å, order 0.59; summed over that group's 3 donor atoms, 0.95", "Ti–Cl 2.38 Å, order 0.64"], "forming": ["Mo–Cl 2.53 Å, order 0.62", "Ti–C 2.16 Å, order 0.89; summed over that group's 3 donor atoms, 1.02"], "other_bonds_between_the_two": ["Mo–Ti 3.31 Å, order 0.17"], "charge_on_the_first_reactants_atoms_e": 0.34}]}], "rates": {"°C": [100, 200, 300, 400], "log10_rate_constant_cm3_per_molecule_and_s": {"ωB97M-V": [-34.0, -30.1, -27.5, -25.7], "PW6B95-D3(BJ)": [-34.3, -30.2, -27.6, -25.7], "PBE0-D3(BJ)": [-36.3, -31.8, -28.9, -26.8], "r²SCAN-D4": [-37.5, -32.7, -29.6, -27.4], "range": [3.5, 2.6, 2.1, 1.7]}, "ωB97M-V_log10_chance_per_collision": [-24.3, -20.5, -18.0, -16.2], "ωB97M-V_limited_at_300_°C_by": "a saddle", "ωB97M-V_tunnelling_factor_at_the_highest_saddle": [1.0, 1.0, 1.0, 1.0]}, "run_times": ["search over shapes, conformers and spins, with the learned potential OrbMol-v2, 4 runs (5 to 23 atoms): 18 to 249 s each on 4 vCPUs (AMD EPYC, Intel Xeon).", "ωB97X-D3(BJ) relaxations and vibrations, and single points in four functionals, in PySCF, 4 runs (5 to 23 atoms): 186 to 6,426 s each on 8 vCPUs (AMD EPYC, Intel Xeon).", "search for a reaction's path, with the learned potential OrbMol-v2, 2 runs (28 atoms): 1,494 to 1,607 s each on 16 vCPUs (AMD EPYC).", "ωB97X-D3(BJ) saddle search and vibrations, and single points in four functionals, in PySCF, 2 runs (28 atoms): 6,408 to 28,738 s each on 32 vCPUs (AMD EPYC).", "ωB97X-D3(BJ) relaxation of a complex, its vibrations, and single points in four functionals, in PySCF, 2 runs (28 atoms): 10,997 to 15,278 s each on 32 vCPUs (AMD EPYC)."]}